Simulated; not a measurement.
{"material": "Pm-3m Sr₃BiN(100) on I4₁/a SrMoO₄(001)", "family": "junctions of semiconductors and insulators", "design": {"substrate": "SrMoO4", "film": "Sr3BiN", "fit": 1}, "method": "One abrupt interface between two stoichiometric slabs in vacuum, at 0 K, with the film strained to the substrate. Indices are on the axes of each space group's standard setting. Each crystal was relaxed beforehand in r²SCAN+rVV10 in VASP. The learned potential PET-MAD ranked its faces and endings, and with D3 chose the arrangement, and but for magnetic metals and some other magnets set the film's thinning and inner displacements and each slab's far face, which DFT holds as they are. r²SCAN+rVV10 in our DFT code (PAW, 480 eV, dipole correction) relaxed up to 6 Å on each side of the interface, and the same atoms of each slab alone, for up to three pairs of endings. The values are those of the pair with the highest work of separation less the cost of its two cuts, which is the potential's less what the bare slabs gain in DFT. Band edges are those of the unstrained bulk crystals in HSE06, plus any spin–orbit shift, lined up by the atoms' potentials in each slab's middle, and followed to the interface along any field there. The spin–orbit shifts of Sr₃BiN are HSE06's own, on that build. They're how far the whole zone's edges move, against the mean potential, when the coupling is turned on. The spin–orbit shifts of SrMoO₄ are from r²SCAN in VASP.", "check_against_measurements": {"summary": "The valence offsets were compared with published measurements on 103 pairs, whatever face was measured, and the conduction offsets on 40, many of them derived from measured gaps. They were 0.91 and 0.93 eV off (root mean square). Half of the valence offsets were within 0.38 eV, but 19 missed by over 1 eV, and the worst by 3.9 eV. Sorted afterwards, those with a face that is said to be made neutral by a partly filled plane, or with a warning of a field, did no better than predicting no change, and those with a gap of over 6 eV were about 1.2 eV off. The work and the dipole are unchecked. About a fifth of the library was added after this comparison: most of its magnets, ordered alloys and semimetals, every crystal of over 24 atoms, and those with Pr, Nd or a noble gas.", "properties": {"valence offset": {"bar": "missed, with a mean error in a change of 0.92 eV, against a bar of 0.35 and 1.76 for predicting no change", "least_change_taken_as_resolved": "0.95 eV"}, "conduction offset": {"bar": "missed, with a mean error in a change of 0.70 eV, against a bar of 0.35 and 1.42 for predicting no change", "least_change_taken_as_resolved": "0.95 eV"}}}, "known_limit": "Our DFT code often warns that a k-mesh, which is shifted off Γ, lacks the crystal's symmetry. For 107 bulk crystals with that warning, the HSE06 gaps were within 0.1 eV of VASP's. Its effect on the slabs is untested.", "warnings": ["Nothing tests how far the two crystals would react in time, or whether this interface could be grown. Other faces, endings or oxygen contents can give very different values."], "caution": "Some of these results are doubtful; see the notes after them.", "substrate": {"formula": "SrMoO4", "space_group": "I4_1/a", "lattice_lengths_A": [5.392, 5.392, 11.893], "face": "(001)", "cells_in_the_ending": 1, "outer_planes_before_relaxing": "O₂, SrMo at 1.0 Å, O₂ at 2.0 Å, O₂ at 3.0 Å", "on_the_relaxed_bare_face": "each element's outermost atom lies at a depth of 0.0 Å for O, 1.0 Å for Sr and 1.0 Å for Mo", "hse06_gap_eV": 5.18, "r2scan_rvv10_gap_without_spin_orbit_coupling_eV": 4.1, "spin_orbit_coupling_included": true, "bare_ionisation_energy_eV": 8.21, "bare_electron_affinity_eV": 3.02}, "film": {"formula": "Sr3BiN", "space_group": "Pm-3m", "lattice_lengths_A": [5.209, 5.209, 5.209], "face": "(100)", "cells_in_the_ending": 2, "outer_planes_before_relaxing": "Sr₂N, Sr₂Bi₂ at 2.6 Å", "on_the_relaxed_bare_face": "each element's outermost atom lies at a depth of 0.0 Å for Sr, 0.1 Å for N and 2.4 Å for Bi", "note": "The lattice lengths are the unstrained crystal's, and the bare levels the strained film's.", "hse06_gap_eV": 0.58, "r2scan_rvv10_gap_without_spin_orbit_coupling_eV": 0.55, "spin_orbit_coupling_included": true, "bare_ionisation_energy_eV": 2.33, "bare_electron_affinity_eV": 1.76}, "fit": "2 cells of Sr₃BiN(100) on 2 of SrMoO₄(001), with [001] along [100], in 58.1 Å² and 134 atoms; the film is strained by +3.5% and +3.5% in the plane and −1.3% along its normal", "values": {"valence_offset_eV": 4.84, "conduction_offset_eV": 0.23, "work_of_separation_J_per_m2": 1.21, "shortest_distance_across_A": 1.8, "interface_dipole_eV": -1.03, "alignment": "staggered (type II), with the lower conduction edge in SrMoO₄ and the higher valence edge in Sr₃BiN"}, "standard_errors": {"valence_offset_eV": 0.2, "conduction_offset_eV": 0.2, "interface_dipole_eV": 0.2}, "definitions": {"valence_offset_eV": "The film's valence edge less the substrate's.", "conduction_offset_eV": "The film's conduction edge less the substrate's.", "work_of_separation_J_per_m2": "The energy to part the interface into two relaxed slabs, with the film still strained.", "shortest_distance_across_A": "The shortest distance between an atom of the substrate and one of the film.", "interface_dipole_eV": "How far joining raises the film's levels against the substrate's, from where a common vacuum level puts them.", "standard_errors": "Rough allowances for tied endings, a field in a slab, charge in r²SCAN's bands or a semimetal's gap on the k-mesh. They aren't statistical, and leave out the method's own error."}, "search": ["the learned potential PET-MAD, with D3's dispersion, relaxed 32 placings, and has a work of separation of 1.33 J/m² for this one", "SrMoO₄ ends, before relaxing and in one cell of its face, in O₂, SrMo at 1.0 Å, O₂ at 2.0 Å, O₂ at 3.0 Å", "Sr₃BiN(100) is made neutral by a partly filled outer plane, and ends, before relaxing and in 2 cells of its face, in Sr₂N, Sr₂Bi₂ at 2.6 Å"], "other_endings": [], "bonding": "shortest distance across 1.80 Å (N–Mo, the film's atom first); contacts within 1.17 times their covalent radii and 0.7 Å of both atoms' shortest: N–Mo 1.7 per nm² at 1.80 Å, Sr–O 8.6 per nm² at 2.32–2.58 Å", "structure": {"cell_A": [[5.392, 0.0, 0.0], [0.0, 10.783, 0.0], [0.0, 0.0, 60.48]], "symbols": "O O Sr Mo O O O O Sr Mo O O O O Sr Mo O O O O Sr Mo O O O O Sr Mo O O O O Sr Mo O O O O Sr Mo O O O O Sr Mo O O O O Sr Mo O O O O Sr Mo O O O O Sr Mo O O O O Sr Mo O O O O Sr Mo O O O O Sr Mo O O Sr Sr N Sr Bi Sr Bi Sr Sr N Sr Sr N Sr Bi Sr Bi Sr Sr N Sr Sr N Sr Bi Sr Bi Sr Sr N Sr Sr N Sr Bi Sr Bi Sr Sr N Sr Sr N Sr Bi Sr Bi Sr Sr N", "substrate_atoms": 84, "positions_from_the_learned_potential_A": [[0.83, 4.21, 6.62], [4.55, 1.18, 6.62], [2.69, 2.7, 7.59], [5.39, 5.39, 7.61], [4.1, 4.54, 8.52], [1.29, 0.85, 8.53], [1.27, 3.49, 9.55], [4.12, 1.9, 9.54], [2.69, 5.39, 10.51], [5.39, 2.7, 10.5], [4.63, 3.95, 11.49], [0.76, 1.44, 11.49], [3.46, 1.42, 12.51], [1.93, 3.97, 12.51], [5.39, 5.39, 13.49], [2.7, 2.7, 13.49], [1.42, 1.93, 14.47], [3.97, 3.46, 14.47], [3.97, 0.76, 15.49], [1.42, 4.63, 15.49], [5.39, 2.7, 16.47], [2.7, 5.39, 16.47], [1.93, 1.27, 17.45], [3.46, 4.12, 17.45], [0.76, 4.12, 18.46], [4.63, 1.27, 18.46], [2.7, 2.7, 19.44], [5.39, 5.39, 19.44], [4.12, 4.63, 20.42], [1.27, 0.76, 20.42], [1.35, 3.43, 21.51], [4.07, 1.93, 21.52], [2.73, 5.39, 22.41], [0.02, 2.68, 22.41], [4.71, 3.97, 23.4], [0.71, 1.39, 23.41], [3.94, 1.75, 26.37], [2.17, 4.21, 25.39], [5.36, 0.02, 25.41], [2.58, 2.92, 26.61], [1.22, 1.75, 26.45], [4.41, 4.52, 27.08], [0.83, 9.61, 6.62], [4.55, 6.58, 6.62], [2.69, 8.09, 7.59], [5.39, 0.0, 7.61], [4.1, 9.93, 8.52], [1.29, 6.24, 8.53], [1.27, 8.88, 9.55], [4.12, 7.3, 9.54], [2.69, 0.0, 10.51], [5.39, 8.09, 10.5], [4.63, 9.35, 11.49], [0.76, 6.83, 11.49], [3.46, 6.82, 12.51], [1.93, 9.36, 12.51], [5.39, 10.78, 13.49], [2.7, 8.09, 13.49], [1.42, 7.33, 14.47], [3.97, 8.85, 14.47], [3.97, 6.15, 15.49], [1.42, 10.02, 15.49], [5.39, 8.09, 16.47], [2.7, 10.78, 16.47], [1.93, 6.66, 17.45], [3.46, 9.51, 17.45], [0.76, 9.51, 18.46], [4.63, 6.66, 18.46], [2.7, 8.09, 19.44], [5.39, 10.78, 19.44], [4.12, 10.02, 20.42], [1.27, 6.15, 20.42], [1.26, 8.9, 21.43], [4.12, 7.33, 21.46], [2.65, 10.75, 22.35], [5.38, 8.14, 22.4], [4.63, 9.44, 23.37], [0.87, 6.94, 23.38], [3.56, 6.91, 24.3], [2.03, 9.54, 24.59], [0.08, 5.45, 25.28], [2.83, 8.13, 25.36], [1.72, 7.27, 26.45], [4.12, 8.74, 26.38], [2.45, 0.43, 53.71], [5.14, 8.44, 53.86], [2.45, 9.0, 53.78], [2.45, 8.32, 51.44], [5.14, 0.78, 51.5], [2.45, 3.69, 51.36], [5.14, 6.11, 51.21], [2.45, 0.68, 49.01], [5.15, 8.85, 48.89], [2.45, 8.83, 48.84], [2.45, 6.14, 48.73], [5.15, 3.4, 48.89], [2.45, 3.45, 48.95], [2.45, 8.82, 46.31], [5.15, 0.73, 46.31], [2.45, 3.43, 46.31], [5.15, 6.13, 46.31], [2.45, 0.73, 43.74], [5.15, 8.82, 43.74], [2.45, 8.82, 43.74], [2.45, 6.13, 43.74], [5.15, 3.43, 43.74], [2.45, 3.43, 43.74], [2.45, 8.82, 41.17], [5.15, 0.73, 41.17], [2.45, 3.43, 41.17], [5.15, 6.13, 41.17], [2.45, 0.73, 38.6], [5.15, 8.82, 38.6], [2.45, 8.82, 38.6], [2.45, 6.13, 38.6], [5.15, 3.43, 38.6], [2.45, 3.43, 38.6], [2.45, 8.82, 36.03], [5.15, 0.73, 36.03], [2.45, 3.43, 36.03], [5.15, 6.13, 36.03], [2.45, 0.74, 33.54], [5.15, 8.78, 33.42], [2.45, 8.83, 33.39], [2.46, 6.1, 33.32], [5.15, 3.47, 33.43], [2.45, 3.43, 33.48], [2.45, 9.0, 30.94], [5.14, 0.72, 31.2], [2.44, 3.18, 30.9], [5.19, 6.12, 30.94], [2.92, 5.82, 28.18], [5.23, 2.69, 28.28], [2.31, 3.39, 28.34]], "relaxed_positions_A": [[0.83, 4.21, 6.62], [4.55, 1.18, 6.62], [2.69, 2.7, 7.59], [5.39, 5.39, 7.61], [4.1, 4.54, 8.52], [1.29, 0.85, 8.53], [1.27, 3.49, 9.55], [4.12, 1.9, 9.54], [2.69, 5.39, 10.51], [5.39, 2.7, 10.5], [4.63, 3.95, 11.49], [0.76, 1.44, 11.49], [3.46, 1.42, 12.51], [1.93, 3.97, 12.51], [5.39, 5.39, 13.49], [2.7, 2.7, 13.49], [1.42, 1.93, 14.47], [3.97, 3.46, 14.47], [3.97, 0.76, 15.49], [1.42, 4.63, 15.49], [5.39, 2.7, 16.47], [2.7, 5.39, 16.47], [1.93, 1.27, 17.45], [3.46, 4.12, 17.45], [0.76, 4.12, 18.46], [4.63, 1.27, 18.46], [2.7, 2.7, 19.44], [5.39, 5.39, 19.44], [4.12, 4.63, 20.42], [1.27, 0.76, 20.42], [1.34, 3.43, 21.45], [4.06, 1.93, 21.49], [2.73, 5.34, 22.51], [0.02, 2.68, 22.38], [4.74, 3.96, 23.37], [0.71, 1.39, 23.38], [3.91, 1.77, 26.36], [2.19, 4.23, 25.15], [5.38, 0.07, 25.45], [2.61, 3.05, 26.51], [1.23, 1.87, 26.33], [4.29, 4.49, 26.94], [0.83, 9.61, 6.62], [4.55, 6.58, 6.62], [2.69, 8.09, 7.59], [5.39, 0.0, 7.61], [4.1, 9.93, 8.52], [1.29, 6.24, 8.53], [1.27, 8.88, 9.55], [4.12, 7.3, 9.54], [2.69, 0.0, 10.51], [5.39, 8.09, 10.5], [4.63, 9.35, 11.49], [0.76, 6.83, 11.49], [3.46, 6.82, 12.51], [1.93, 9.36, 12.51], [5.39, 10.78, 13.49], [2.7, 8.09, 13.49], [1.42, 7.33, 14.47], [3.97, 8.85, 14.47], [3.97, 6.15, 15.49], [1.42, 10.02, 15.49], [5.39, 8.09, 16.47], [2.7, 10.78, 16.47], [1.93, 6.66, 17.45], [3.46, 9.51, 17.45], [0.76, 9.51, 18.46], [4.63, 6.66, 18.46], [2.7, 8.09, 19.44], [5.39, 10.78, 19.44], [4.12, 10.02, 20.42], [1.27, 6.15, 20.42], [1.24, 8.89, 21.4], [4.13, 7.33, 21.44], [2.64, 10.75, 22.38], [5.38, 8.13, 22.41], [4.65, 9.45, 23.36], [0.89, 6.95, 23.37], [3.63, 6.95, 24.22], [2.03, 9.53, 24.56], [0.11, 5.45, 25.28], [2.87, 8.13, 25.31], [1.78, 7.23, 26.38], [4.14, 8.74, 26.34], [2.45, 0.44, 53.63], [5.14, 8.44, 53.78], [2.46, 9.0, 53.7], [2.45, 8.32, 51.35], [5.14, 0.79, 51.42], [2.45, 3.69, 51.27], [5.14, 6.11, 51.13], [2.45, 0.68, 48.93], [5.15, 8.86, 48.81], [2.45, 8.83, 48.76], [2.45, 6.15, 48.64], [5.15, 3.4, 48.8], [2.45, 3.46, 48.86], [2.45, 8.83, 46.23], [5.15, 0.74, 46.23], [2.45, 3.43, 46.23], [5.15, 6.13, 46.23], [2.45, 0.74, 43.66], [5.15, 8.83, 43.66], [2.45, 8.83, 43.66], [2.45, 6.13, 43.66], [5.15, 3.43, 43.66], [2.45, 3.43, 43.66], [2.45, 8.83, 41.09], [5.15, 0.74, 41.09], [2.45, 3.43, 41.09], [5.15, 6.13, 41.09], [2.45, 0.74, 38.52], [5.15, 8.83, 38.52], [2.45, 8.83, 38.52], [2.45, 6.13, 38.52], [5.15, 3.43, 38.52], [2.45, 3.43, 38.52], [2.45, 8.83, 35.95], [5.15, 0.74, 35.95], [2.45, 3.43, 35.95], [5.15, 6.13, 35.95], [2.45, 0.75, 33.49], [5.15, 8.8, 33.37], [2.45, 8.84, 33.31], [2.46, 6.11, 33.26], [5.15, 3.46, 33.37], [2.46, 3.43, 33.37], [2.43, 9.05, 30.89], [5.14, 0.72, 31.07], [2.43, 3.19, 30.87], [5.24, 6.11, 30.85], [2.97, 5.88, 28.24], [5.25, 2.7, 28.21], [2.23, 3.51, 28.21]], "largest_force_eV_per_A": 0.073}, "notes_on_the_results": {"warnings": ["Sr₃BiN's bare levels, and so the dipole, are those of its partly filled plane, and may be far from a real surface's. So may the line-up, where the crystals hardly bond.", "In r²SCAN's narrower gaps the two crystals' bands overlap, so charge that passes between them may make the offsets too small.", "The joined cell has rearranged, moving an atom of O in SrMoO₄ by 2.0 Å, and another search could end elsewhere.", "The comparison with measurements had no search of the whole zone, and took every spin–orbit shift from r²SCAN, so it doesn't test how the edges of Sr₃BiN are found here."]}, "run_times": ["structure search with the learned potential PET-MAD and D3 (134 atoms): 278 s on 16 vCPUs (AMD EPYC).", "r²SCAN+rVV10 potentials and edges of a bulk crystal in our DFT code, 2 runs (5 to 12 atoms): 5 to 10 s each on 16 vCPUs (AMD EPYC, Intel Xeon).", "HSE06 band edges of a bulk crystal in our DFT code, 2 runs (5 to 12 atoms): 6 to 11 s each on 16 vCPUs (AMD EPYC).", "r²SCAN+rVV10 relaxation of a slab in our DFT code, 3 runs (50 to 134 atoms): 101 to 338 s each on 16 vCPUs (AMD EPYC, Intel Xeon).", "r²SCAN+rVV10 single point of a slab in our DFT code, 3 runs (50 to 134 atoms): 24 to 112 s each on 16 vCPUs (AMD EPYC).", "HSE06 band edges of SrMoO₄, at listed points and over the zone, in our DFT code (12 atoms): 20 s on 16 vCPUs (Intel Xeon).", "HSE06 band edges of Sr₃BiN, at listed points and over the zone, in our DFT code (5 atoms): 8 s on 16 vCPUs (AMD EPYC).", "HSE06 band edges of Sr₃BiN over the zone, without and with spin–orbit coupling, each started from r²SCAN, in our DFT code (5 atoms): 65 s on 16 vCPUs (Intel Xeon)."]}